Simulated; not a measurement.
{"property": "ideal shear strength", "host": "VC", "host_structure": "rock-salt", "load": "shear on (0 0 1) along [1 1 0]", "series": ["Ideal strengths of rock-salt VC", "The ideal strength of rock-salt crystals in shear on (0 0 1) along [1 1 0]"], "definition": "The crystal's (0 0 1) planes, whose normal is z, are sheared evenly towards [1 1 0], which is x, with its atoms and the other five stresses relaxed. The ideal strength is the first peak of the true stress against the engineering strain, along a path that keeps the cell's periodicity and the symmetry that the load leaves. It is an upper bound for a crystal with no defects, and real ones usually fail far below it.", "method": "r²SCAN, PBEsol and RPBE each relaxed the crystal and followed its own path, in VASP 6.6.1 (a patched build), in a cell of 2 atoms with 8,000 k-points and Methfessel–Paxton smearing of 0.2 eV. All values are from plane waves to 600 eV and the PAW datasets V_sv_GW and C_GW_new. Stresses were corrected for the basis's Pulay stress. An optimiser of ours relaxed whatever the load's symmetry leaves free, until what was left should change the stress by about 1% or 0.02 GPa, though a point, even the peak, can be some 6% high where the crystal is about to give way. The highest point was then nudged, within that symmetry, and relaxed again more tightly. A fall of under 2% or 0.12 GPa isn't counted as a peak. The peak is the highest calculated point, so its strain can be off by half a step, and its stress can be about 2% low. The runs had no spin, and at the highest stress a start from parallel moments found no lower state. r²SCAN's path was tested near its highest stress, and further back if it was unstable there. The test took the phonons by finite displacements (Phonopy), at the 16 wavevectors of a supercell of 32 atoms with 216 k-points, and long waves in every direction from the elastic constants under that stress. It misses instabilities at other wavevectors, and any that has healed by that strain. Wavevectors are in the conventional cell's reciprocal vectors. There is no spin–orbit coupling, zero-point motion or temperature.", "known_errors": "On the cases calculated so far, the main method missed its check against published measurements, most of them taken from abstracts or at second hand: a crystal's lowest limit in shear differed from the stress at an indenter's first pop-in by 38% (1.9 GPa) at the median of 22 crystals, and was the higher in 12, and the order was right in 83% of the pairs whose measurements differ by over 30%. In a sample of cases, a finer k-mesh with less smearing moved most peaks by under 1%, but several metals' by up to 7%. Where a curve pauses, the mesh can also decide whether that pause counts as the first peak, and so change the value severalfold. Single points in a second code, our DFT code, on the same structures gave most peak stresses within 2%, and all over 1 GPa within 6%. A metal's first slope is less certain than its peak. ", "peak_stress_GPa": {"r2SCAN": 34.6, "PBEsol": 33.2, "RPBE": 30.6}, "agreement": "The methods span 4 GPa, or 12% of their mean size.", "strain_at_the_peak_percent": {"r2SCAN": 24.5, "PBEsol": 24.5, "RPBE": 24.5}, "how_the_path_ends": {"r2SCAN, PBEsol and RPBE": "The stress passes through a smooth peak."}, "earlier_instability": "In r²SCAN the path becomes unstable at about 17.5% strain and 31.4 GPa, which is 91% of its highest stress, by a soft phonon at q = (0.5, 0, 0.5). Beyond that the crystal would leave this path. It may fail there, or turn into a less symmetric form that carries more, which wasn't followed.", "peak_stress_over_modulus_under_this_load_r2SCAN": 0.168, "unstrained_crystal": {"space_group": "Fm-3m (225)", "conventional_cell_to_which_the_indices_refer": {"r2SCAN": {"a_ang": 4.145}, "PBEsol": {"a_ang": 4.118}, "RPBE": {"a_ang": 4.179}}, "modulus_under_this_load_from_the_elastic_constants_r2SCAN_GPa": 207, "the_same_from_a_parabola_through_the_path's_first_three_points_r2SCAN_GPa": 206, "structure_r2SCAN": {"cell_ang": [[1.465, 1.465, 2.072], [1.465, -1.465, 2.072], [2.931, 0.0, 0.0]], "atoms_ang": ["V 0.000 0.000 0.000", "C 2.931 0.000 2.072"]}}, "path_r2SCAN": {"columns": ["strain_percent", "stress_GPa", "energy_meV_per_atom", "volume_change_percent", "strain_along_z_percent", "the_V–C_bond_that_stretches_most_ang"], "rows": ["0.0 | 0.0 | 0.0 | 0.0 | 0.0 | 2.072", "1.4 | 2.89 | 1.1 | 0.0 | 0.0 | 2.073", "3.5 | 7.28 | 7.0 | 0.0 | 0.0 | 2.074", "7.0 | 14.5 | 28.3 | 0.0 | 0.2 | 2.081", "10.5 | 21.1 | 63.3 | 0.1 | 0.4 | 2.092", "14.0 | 26.9 | 110.5 | 0.3 | 0.7 | 2.108", "17.5 | 31.4 | 168.3 | 0.4 | 1.3 | 2.13", "21.0 | 34.2 | 233.6 | 0.7 | 2.1 | 2.159", "24.5 | 34.6 | 302.5 | 1.2 | 3.2 | 2.198", "26.2 | 34.1 | 336.8 | 1.4 | 3.9 | 2.22", "28.0 | 33.2 | 370.4 | 1.8 | 4.5 | 2.242"]}, "tests_of_stability_r2SCAN": {"columns": ["strain_percent", "lowest_phonon", "stiffness_of_the_softest_long_wave_GPa"], "rows": ["14.0 | 2.88 THz at q = (0.5, 0, 0.5) | 133.8", "17.5 | 0.30i THz at q = (0.5, 0, 0.5) | 91.8", "21.0 | 4.64i THz at q = (0.5, 0.5, 0) | 39.3"]}, "path_PBEsol_strain_percent_and_stress_GPa": "0.0 0.0; 1.4 2.73; 3.5 6.88; 7.0 13.7; 10.5 19.9; 14.0 25.3; 17.5 29.6; 21.0 32.3; 24.5 33.2; 28.0 32.6; 31.5 31.2", "path_RPBE_strain_percent_and_stress_GPa": "0.0 0.0; 1.4 2.57; 3.5 6.46; 7.0 12.8; 10.5 18.6; 14.0 23.7; 17.5 27.7; 21.0 30.0; 24.5 30.6; 28.0 29.8", "at_the_highest_stress_r2SCAN": {"space_group": "C2/m (12)", "stresses_xx_yy_zz_yz_xz_xy_GPa_tension_positive": [0.01, 0.01, 0.0, 0.0, 34.6, 0.0], "bonds_in_the_cell_with_their_lengths_unstrained_and_here_ang": ["2 V–C: 2.07 to 2.20", "4 V–C: 2.07 to 2.05"], "structure": {"cell_ang": [[1.935, 1.475, 2.139], [1.935, -1.475, 2.139], [2.855, 0.0, 0.0]], "atoms_ang": ["V 0.000 0.000 0.000", "C 3.362 0.000 2.139"]}}, "run_times": ["r²SCAN relaxation of the crystal, in VASP (2 atoms): 183 s on 16 vCPUs (AMD EPYC).", "r²SCAN relaxations along the path, in VASP, 2 runs (2 atoms): 526 to 1,406 s each on 16 vCPUs (AMD EPYC).", "r²SCAN single point at the peak, and a trial of moments, in VASP (2 atoms): 867 s on 16 vCPUs (AMD EPYC).", "r²SCAN phonons and stiffness of the unstrained crystal, in VASP (32 atoms): 2,044 s on 32 vCPUs (Intel Xeon).", "r²SCAN phonons and stiffness of the strained crystal, in VASP, 3 runs (32 atoms): 6,286 to 7,945 s each on 32 vCPUs (AMD EPYC).", "PBEsol relaxation of the crystal, in VASP (2 atoms): 30 s on 16 vCPUs (Intel Xeon).", "PBEsol relaxations along the path, in VASP (2 atoms): 840 s on 16 vCPUs (AMD EPYC).", "RPBE relaxation of the crystal, in VASP (2 atoms): 38 s on 16 vCPUs (AMD EPYC).", "RPBE relaxations along the path, in VASP (2 atoms): 776 s on 16 vCPUs (AMD EPYC)."]}